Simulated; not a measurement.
{"material": "P6₃/mmc MoSe₂(0001) on P6₃/mmc InGaO₃(0001)", "family": "junctions of semiconductors and insulators", "design": {"substrate": "InGaO3", "film": "MoSe2", "fit": 1}, "method": "One abrupt interface between two stoichiometric slabs in vacuum, at 0 K, with the film strained to the substrate. Indices are on the axes of each space group's standard setting. Each crystal was relaxed beforehand in r²SCAN+rVV10 in VASP. The learned potential PET-MAD ranked its faces and endings, and with D3 chose the arrangement, and but for magnetic metals and some other magnets set the film's thinning and inner displacements and each slab's far face, which DFT holds as they are. r²SCAN+rVV10 in our DFT code (PAW, 480 eV, dipole correction) relaxed up to 6 Å on each side of the interface, and the same atoms of each slab alone, for up to three pairs of endings. The values are those of the pair with the highest work of separation less the cost of its two cuts, which is the potential's less what the bare slabs gain in DFT. Band edges are those of the unstrained bulk crystals in HSE06, plus any spin–orbit shift from r²SCAN in VASP, lined up by the atoms' potentials in each slab's middle, and followed to the interface along any field there.", "check_against_measurements": {"summary": "The valence offsets were compared with published measurements on 103 pairs, whatever face was measured, and the conduction offsets on 40, many of them derived from measured gaps. They were 0.91 and 0.93 eV off (root mean square). Half of the valence offsets were within 0.38 eV, but 19 missed by over 1 eV, and the worst by 3.9 eV. Sorted afterwards, those with a face that is said to be made neutral by a partly filled plane, or with a warning of a field, did no better than predicting no change, and those with a gap of over 6 eV were about 1.2 eV off. The work and the dipole are unchecked. About a fifth of the library was added after this comparison: most of its magnets, ordered alloys and semimetals, every crystal of over 24 atoms, and those with Pr, Nd or a noble gas.", "properties": {"valence offset": {"bar": "missed, with a mean error in a change of 0.92 eV, against a bar of 0.35 and 1.76 for predicting no change", "least_change_taken_as_resolved": "0.95 eV"}, "conduction offset": {"bar": "missed, with a mean error in a change of 0.70 eV, against a bar of 0.35 and 1.42 for predicting no change", "least_change_taken_as_resolved": "0.95 eV"}}}, "warnings": ["Nothing tests how far the two crystals would react in time, or whether this interface could be grown. Other faces, endings or oxygen contents can give very different values."], "caution": "Some of these results are doubtful; see the notes after them.", "substrate": {"formula": "InGaO3", "space_group": "P6_3/mmc", "lattice_lengths_A": [3.322, 3.322, 12.027], "face": "(0001)", "cells_in_the_ending": 2, "outer_planes_before_relaxing": "GaO, O₂ at 2.0 Å", "on_the_relaxed_bare_face": "each element's outermost atom lies at a depth of 0.0 Å for O, 0.7 Å for Ga and 3.5 Å for In", "hse06_gap_eV": 3.3, "r2scan_rvv10_gap_without_spin_orbit_coupling_eV": 2.19, "spin_orbit_coupling_included": true, "bare_ionisation_energy_eV": 8.01, "bare_electron_affinity_eV": 4.71}, "film": {"formula": "MoSe2", "space_group": "P6_3/mmc", "lattice_lengths_A": [3.31, 3.31, 13.126], "face": "(0001)", "cells_in_the_ending": 1, "outer_planes_before_relaxing": "Se, Mo at 1.7 Å", "on_the_relaxed_bare_face": "each element's outermost atom lies at a depth of 0.0 Å for Se and 1.7 Å for Mo", "note": "The lattice lengths are the unstrained crystal's, and the bare levels the strained film's.", "hse06_gap_eV": 1.4, "r2scan_rvv10_gap_without_spin_orbit_coupling_eV": 1.0, "spin_orbit_coupling_included": true, "bare_ionisation_energy_eV": 5.41, "bare_electron_affinity_eV": 4.01}, "fit": "2 cells of MoSe₂(0001) on 2 of InGaO₃(0001), with [11-20] along [2-1-10], in 19.1 Å² and 54 atoms; the film is strained by +0.4% and +0.4% in the plane and +0.1% along its normal", "values": {"valence_offset_eV": 2.41, "conduction_offset_eV": 0.52, "work_of_separation_J_per_m2": 0.3, "shortest_distance_across_A": 3.2, "interface_dipole_eV": -0.19, "alignment": "staggered (type II), with the lower conduction edge in InGaO₃ and the higher valence edge in MoSe₂"}, "standard_errors": {}, "definitions": {"valence_offset_eV": "The film's valence edge less the substrate's.", "conduction_offset_eV": "The film's conduction edge less the substrate's.", "work_of_separation_J_per_m2": "The energy to part the interface into two relaxed slabs, with the film still strained.", "shortest_distance_across_A": "The shortest distance between an atom of the substrate and one of the film.", "interface_dipole_eV": "How far joining raises the film's levels against the substrate's, from where a common vacuum level puts them."}, "search": ["the learned potential PET-MAD, with D3's dispersion, relaxed 32 placings, and has a work of separation of 0.42 J/m² for this one", "InGaO₃(0001) is made neutral by a partly filled outer plane, and ends, before relaxing and in 2 cells of its face, in GaO, O₂ at 2.0 Å", "MoSe₂ ends, before relaxing and in one cell of its face, in Se, Mo at 1.7 Å"], "other_endings": [], "bonding": "shortest distance across 3.20 Å (Se–O, the film's atom first); contacts within 1.17 times their covalent radii and 0.7 Å of both atoms' shortest: none", "structure": {"cell_A": [[-1.661, 2.877, 0.0], [-4.982, -2.877, 0.0], [0.0, 0.0, 60.48]], "symbols": "Ga O O O In In O O Ga O Ga O O O In In O O Ga O Ga O O O In In O O O Ga Se Mo Se Se Mo Se Se Mo Se Se Mo Se Se Mo Se Se Mo Se Se Mo Se Se Mo Se", "substrate_atoms": 30, "positions_from_the_learned_potential_A": [[-4.61, 1.17, 8.57], [-3.72, -0.23, 7.87], [-1.7, 0.94, 10.43], [-3.28, -1.89, 10.35], [-0.04, -0.02, 11.39], [-3.29, 0.02, 11.55], [-1.67, -0.96, 12.55], [-4.97, -0.95, 12.48], [-3.32, 1.92, 14.47], [0.0, 0.0, 14.47], [-4.98, -0.96, 14.47], [-3.32, -0.0, 14.47], [-3.32, 1.92, 16.43], [-4.98, -0.96, 16.43], [0.0, 0.0, 17.48], [-3.32, -0.0, 17.48], [-1.66, 0.96, 18.53], [-3.32, -1.92, 18.53], [-1.66, 0.96, 20.48], [0.0, 0.0, 20.48], [-3.32, -1.92, 20.48], [-3.32, -0.0, 20.48], [-1.66, 0.96, 22.4], [-3.33, -1.92, 22.49], [-0.03, -0.02, 23.38], [-3.28, 0.02, 23.58], [-1.6, -0.92, 24.54], [-5.05, -0.99, 24.61], [-4.84, -2.78, 27.04], [-5.58, -1.29, 26.32], [-4.88, -2.79, 52.61], [-1.55, 1.05, 50.96], [-4.88, -2.79, 49.31], [-1.55, 1.04, 46.02], [-4.87, -2.79, 44.37], [-1.55, 1.04, 42.71], [-4.87, -2.79, 39.46], [-1.55, 1.04, 37.8], [-4.87, -2.79, 36.15], [-1.54, -0.88, 32.92], [-1.54, 1.04, 31.27], [-1.55, -0.88, 29.62], [-3.22, 0.09, 52.61], [-3.22, -1.83, 50.96], [-3.21, 0.09, 49.31], [-3.21, -1.83, 46.02], [-3.21, 0.09, 44.37], [-3.21, -1.83, 42.71], [-3.21, 0.09, 39.46], [-3.21, -1.83, 37.8], [-3.21, 0.09, 36.15], [-4.87, -0.88, 32.93], [-3.2, -1.84, 31.28], [-4.85, -0.88, 29.64]], "relaxed_positions_A": [[-4.61, 1.17, 8.57], [-3.72, -0.23, 7.87], [-1.7, 0.94, 10.43], [-3.28, -1.89, 10.35], [-0.04, -0.02, 11.39], [-3.29, 0.02, 11.55], [-1.67, -0.96, 12.55], [-4.97, -0.95, 12.48], [-3.32, 1.92, 14.47], [0.0, 0.0, 14.47], [-4.98, -0.96, 14.47], [-3.32, 0.0, 14.47], [-3.32, 1.92, 16.43], [-4.98, -0.96, 16.43], [0.0, 0.0, 17.48], [-3.32, 0.0, 17.48], [-1.66, 0.96, 18.53], [-3.32, -1.92, 18.53], [-1.66, 0.96, 20.48], [0.0, 0.0, 20.48], [-3.32, -1.92, 20.48], [-3.32, 0.0, 20.48], [-1.66, 0.96, 22.4], [-3.32, -1.92, 22.48], [-0.03, -0.02, 23.39], [-3.28, 0.02, 23.58], [-1.6, -0.93, 24.54], [-5.04, -0.99, 24.6], [-4.81, -2.77, 27.02], [-5.54, -1.28, 26.33], [-4.88, -2.8, 52.66], [-1.56, 1.04, 51.01], [-4.88, -2.8, 49.36], [-1.55, 1.04, 46.07], [-4.87, -2.8, 44.42], [-1.55, 1.04, 42.76], [-4.87, -2.8, 39.51], [-1.55, 1.04, 37.85], [-4.87, -2.8, 36.2], [-1.55, -0.88, 32.89], [-1.55, 1.03, 31.23], [-1.56, -0.89, 29.59], [-3.22, 0.08, 52.66], [-3.22, -1.84, 51.01], [-3.22, 0.08, 49.36], [-3.21, -1.84, 46.07], [-3.21, 0.08, 44.42], [-3.21, -1.84, 42.76], [-3.21, 0.08, 39.51], [-3.21, -1.84, 37.85], [-3.21, 0.08, 36.2], [-4.87, -0.89, 32.89], [-3.21, -1.84, 31.25], [-4.86, -0.88, 29.6]], "largest_force_eV_per_A": 0.045}, "notes_on_the_results": {"warnings": ["InGaO₃'s bare levels, and so the dipole, are those of its partly filled plane, and may be far from a real surface's. So may the line-up, where the crystals hardly bond.", "The joined cell has rearranged, moving an atom of Se in MoSe₂ by 1.9 Å, and another search could end elsewhere.", "Alone, the slab of MoSe₂ has rearranged, moving an atom of Mo by 1.9 Å, much as in the joined cell. Its bare levels are that slab's, and the work is measured against it."]}, "run_times": ["structure search with the learned potential PET-MAD and D3 (54 atoms): 92 s on 16 vCPUs (Intel Xeon).", "r²SCAN+rVV10 potentials and edges of a bulk crystal in our DFT code, 2 runs (6 to 10 atoms): 5 to 6 s each on 16 vCPUs (AMD EPYC).", "HSE06 band edges of a bulk crystal in our DFT code, 2 runs (6 to 10 atoms): 8 to 9 s each on 16 vCPUs (AMD EPYC).", "r²SCAN+rVV10 relaxation of a slab in our DFT code, 3 runs (24 to 54 atoms): 58 to 260 s each on 16 vCPUs (AMD EPYC, Intel Xeon).", "r²SCAN+rVV10 single point of a slab in our DFT code, 3 runs (24 to 54 atoms): 13 to 85 s each on 16 vCPUs (AMD EPYC)."]}